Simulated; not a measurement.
{"formula": "HfNi6Ga6", "space_group": "Immm", "property": "magnetic ground state among collinear orders", "method": {"name": "r²SCAN", "program": "dft", "known_error": "On metals of V to Ni other than oxides and halides in our tests, it told rightly whether a magnet has a net moment or is an antiferromagnet in 82 of 96, made strong magnets' net moments 14% too large on average, and gave moments to 13 of 22 that have no magnetic order. Its competing phases and elements may have used any of our builds. Put on one zero, their energies agreed within 0.13 meV per atom in nine of ten, but about one magnetic run in fifty ended in another state."}, "notes": ["The moments are spins alone, and a site's is that within a sphere whose radius is about 0.4 of its atom's shortest bond.", "A label such as Ni1 counts that element's sites, in the structure's order.", "The values with spin–orbit coupling rest on a further run, with no atom moved and the spins started along c. All the others leave it out.", "The polarisation is averaged over about 0.1 eV.", "Moments that are too large can reverse the polarisation's sign, as they do in iron.", "In our tests r²SCAN made most magnetic metals' net moments too large, a few by over half. A weak moment can be several times too large, and even a large one may not be real."], "caution": "Some of these results are doubtful; see the notes after them.", "structure": {"cell": {"a": 4.924, "b": 8.066, "c": 8.494}, "sites": [["Hf", "2a", 0, 0, 0], ["Ni", "4h", 0, 0.262, 0.5], ["Ni", "8k", 0.25, 0.25, 0.25], ["Ga", "4g", 0, 0.3395, 0], ["Ga", "4i", 0, 0, 0.3424], ["Ga", "4j", 0.5, 0, 0.1794]], "relaxed_in": "r²SCAN", "starting_structure": "a guess, made by putting other elements into another crystal's structure, and relaxing or resizing it with learned potentials"}, "values": {"magnetic_order": "ferromagnetic", "kind_of_order_is_decided_in_this_method": false, "net_moment_μB_per_formula_unit": 1.11, "magnetisation_T": 0.076, "site_moments_μB": {"Hf": 0.03, "Ni1": 0.2, "Ni2": 0.19}, "spin_polarisation_at_fermi_level_percent": 25, "with_spin_orbit": {"sizes_of_spin_moments_μB": {"Ni": 0.21}, "net_spin_moment_μB_per_formula_unit": 1.22}, "without_it_on_the_same_k_points": {"sizes_of_spin_moments_μB": {"Ni": 0.21}, "net_spin_moment_μB_per_formula_unit": 1.22}, "list_of_orders": [{"order": "parallel spins", "energy_meV_per_magnetic_atom": 0}, {"order": "spins opposed in all of the Ni1–Ni1 pairs at 3.84 Å", "energy_meV_per_magnetic_atom": 1.4}, {"order": "no moments", "energy_meV_per_magnetic_atom": 4.4}]}, "ground_state": {"method": "r²SCAN", "program": "dft", "energy_above_hull_meV_per_atom": 40}, "notes_on_the_results": {"notes": ["By their coarse meshes of k-points, the list's energies can be several meV off.", "The magnetic order is undecided, since the lowest states are too close to rank with confidence. One of them has opposed spins and no net moment, and the values are for another. DFT often gives a metal weak moments that the real one lacks, so this one's may not be real.", "This is the lowest state found from 18 collinear starts. The list's distances and energies, per Ni, are from rougher runs with fewer k-points, on the structure relaxed from parallel spins. With the two compared states relaxed and with the full k-points, the best other state lies 1.0 meV per Ni higher."]}}